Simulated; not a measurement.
{"series": "Adsorption of compounds of Ru on bare rutile TiO₂(110)", "what_changes": "the ligands", "about": "These values are gathered from the members' own records, and the series may have further members that aren't given here. A pair of members is compared in the methods that have both. The methods disagree on it if two put it in opposite orders, each by more than any stated margin, and it's otherwise too close to tell if one is within that margin. Signs are counted likewise. A percentage is null where the mean size is within the margin. Agreement between methods doesn't show that they're right.", "quantities": [{"quantity": "adsorption energy, in eV", "methods_and_checks": ["Plane-wave PAW DFT, with one adsorbate in a periodic slab's cell. A learned potential proposed the poses, r²SCAN+rVV10 relaxed the best, and the other functionals took its lowest structure, which they relaxed again on metals and left as it was elsewhere, so another form may be lower in them. Each value is for the lowest structure found in which the adsorbate stays whole, counted from the clean slab and the free adsorbate, and is negative for binding. A member that reacted in every start, or in effect in its lowest structure, is missing. Reactions weren't searched for and no barrier was calculated, so a member with no remark on a lower product may be only metastable too. Members can also differ in their cell, as each one's coverage shows, and unlike surfaces in their slab's thickness and in how fully they're ended."], "members": [{"member": "RuO4", "note": "0.9 per nm²; O bonded to the surface's Ti at 2.35 Å; its class is unchecked against measurements", "r²SCAN+rVV10": -1.05, "rev-vdW-DF2": -0.78, "RPBE-D3": -0.89, "HSE06-D3": -1.03, "ωB97M-V": -0.95}, {"member": "RuCp2", "note": "0.9 per nm²; C partly bonded to the surface's Ti at 3.05 Å; its class is unchecked against measurements", "r²SCAN+rVV10": -0.88, "rev-vdW-DF2": -0.7, "RPBE-D3": -0.79, "HSE06-D3": -1.01, "ωB97M-V": -0.94}, {"member": "Ru(EtCp)2", "note": "0.9 per nm²; C bonded to the surface's Ti at 2.73 Å; its class is unchecked against measurements", "r²SCAN+rVV10": -1.21, "rev-vdW-DF2": -0.99, "RPBE-D3": -1.15, "HSE06-D3": -1.43, "ωB97M-V": -1.27}], "agreement": {"margin": 0.05, "all methods": {"on_each_member's_sign": {"agree": 3, "disagree": 0}, "on_each_pair's_order": {"agree": 2, "disagree": 0, "too_close_to_tell": 1}}, "rev-vdW-DF2 against r²SCAN+rVV10": {"on_each_member's_sign": {"agree": 3, "disagree": 0}, "on_each_pair's_order": {"agree": 3, "disagree": 0}, "mean_difference": 0.223, "mean_absolute_difference_as_percent_of_the_mean_size": 21.3, "mean_absolute_difference_in_changes_between_members_as_percent_of_their_mean_size": 27.3}, "RPBE-D3 against r²SCAN+rVV10": {"on_each_member's_sign": {"agree": 3, "disagree": 0}, "on_each_pair's_order": {"agree": 3, "disagree": 0}, "mean_difference": 0.103, "mean_absolute_difference_as_percent_of_the_mean_size": 9.9, "mean_absolute_difference_in_changes_between_members_as_percent_of_their_mean_size": 30.3}, "HSE06-D3 against r²SCAN+rVV10": {"on_each_member's_sign": {"agree": 3, "disagree": 0}, "on_each_pair's_order": {"agree": 2, "disagree": 0, "too_close_to_tell": 1}, "mean_difference": -0.11, "mean_absolute_difference_as_percent_of_the_mean_size": 11.8, "mean_absolute_difference_in_changes_between_members_as_percent_of_their_mean_size": 72.7}, "ωB97M-V against r²SCAN+rVV10": {"on_each_member's_sign": {"agree": 3, "disagree": 0}, "on_each_pair's_order": {"agree": 2, "disagree": 0, "too_close_to_tell": 1}, "mean_difference": -0.00667, "mean_absolute_difference_as_percent_of_the_mean_size": 7.0, "mean_absolute_difference_in_changes_between_members_as_percent_of_their_mean_size": 48.5}}}]}